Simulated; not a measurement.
{"formula": "Ba3Al2S6", "space_group": "C2/c", "property": "relaxed structure and formation energy", "method": {"name": "r²SCAN+rVV10", "program": "dft", "known_error": "On compounds with a large volume per atom in our tests, it missed measured formation enthalpies by 0.06 eV per atom and volumes by 1.7% on average. Its competing phases and elements may have used any of our builds. Put on one zero, their energies agreed within 0.13 meV per atom in nine of ten, but about one magnetic run in fifty ended in another state."}, "notes": ["A learned potential took the relaxation's first steps, and DFT finished it. No distortion of lower symmetry was looked for, except any that an order of spins or orbitals brings, so the crystal may be unstable against one.", "The hull is built from a list of measured and predicted phases of these elements, in the same method. Most of those were relaxed by a learned potential and then loosely by DFT, which in a few left the potential's cell as it was.", "A label such as Ba1 counts that element's sites, in the structure's order.", "The formation energy is relative to bcc Ba, fcc Al and orthorhombic S₈.", "Our list of phases has no other structure of this formula, so none was compared.", "The gap in r²SCAN+rVV10 is typically 20 to 30% too narrow, by our tests."], "structure": {"cell": {"a": 9.053, "b": 14.452, "c": 8.983, "beta": 91.94}, "sites": [["Ba", "4e", 0, 0.0358, 0.25], ["Ba", "8f", 0.0987, 0.3627, 0.01], ["Al", "8f", 0.1831, 0.1652, 0.5672], ["S", "8f", 0.0587, 0.1433, 0.9565], ["S", "8f", 0.1833, 0.4503, 0.3366], ["S", "8f", 0.2273, 0.3069, 0.6675]], "relaxed_in": "r²SCAN+rVV10", "before_relaxation": {"source": "a guess, made by putting other elements into another crystal's structure, and relaxing or resizing it with learned potentials", "space_group": "C2/c", "cell": {"a": 9.094, "b": 14.505, "c": 9.122, "beta": 91.8}, "sites": [["Ba", "4e", 0, 0.0352, 0.25], ["Ba", "8f", 0.0998, 0.3639, 0.0074], ["Al", "8f", 0.1834, 0.1656, 0.5665], ["S", "8f", 0.0574, 0.1433, 0.9588], ["S", "8f", 0.1837, 0.4483, 0.334], ["S", "8f", 0.2244, 0.3082, 0.6636]]}}, "values": {"formation_energy_eV_per_atom": -2.022, "energy_above_hull_meV_per_atom": 3, "cohesive_energy_eV_per_atom": 4.99, "band_gap_eV": 3.38, "gap_is_direct": false, "least_direct_gap_eV": 3.4, "density_g_per_cm3": 3.72, "volume_Å3_per_atom": 26.7, "magnetic_order": "none", "dimensions_of_bonding": 3, "is_polar": false, "nearest_neighbours_Å": {"Al–S": 2.21, "Ba–S": 3.11}, "neighbours": {"Ba1": "8 S at 3.12 to 3.42 Å", "Ba2": "8 S (7 at 3.11 to 3.42 and 1 at 4.07 Å) and 2 Al at 3.84 and 3.88 Å [1 more S at 4.43 Å]", "Al": "4 S at 2.21 to 2.32 Å [AlS₄ tetrahedron, angles 98 to 117°]", "S1": "1 Al at 2.21 Å and 4 Ba at 3.11 to 3.23 Å", "S2": "1 Al at 2.22 Å and 4 Ba at 3.20 to 3.26 Å", "S3": "2 Al at 2.27 and 2.32 Å (82° apart) and 4 Ba (1 at 3.40, 2 at 3.42 and 1 at 4.07 Å)"}, "shortest_distances_of_other_pairs_Å": {"Al–Al": 3.01, "Ba–Al": 3.75}, "lowest_mixture_of_other_formulas": [{"formula": "Ba2Al2S5", "space_group": "C2/c", "share_of_atoms": 0.545, "formation_energy_eV_per_atom": -1.918, "structure_is_by_analogy": true}, {"formula": "Ba5Al2S8", "space_group": "Cmce", "share_of_atoms": 0.455, "formation_energy_eV_per_atom": -2.154, "structure_is_by_analogy": true}], "energy_above_that_mixture_meV_per_atom": 3}, "notes_on_the_results": {"notes": ["Through its 8 S, Ba1 shares faces with 2 Ba, edges with 6 Ba and 4 Al, and corners with 6 Ba and 2 Al. Through its 8 S, Ba2 shares faces with 2 Ba, edges with 5 Ba and 3 Al, and corners with 7 Ba and 5 Al. Through its 4 S, Al shares edges with 5 Ba and 1 Al, and corners with 6 Ba.", "The relaxed crystal is itself among the listed phases, one built by analogy with a form of Ba₃Ga₂S₆.", "No moments survive from a start with parallel spins.", "The band gap is indirect, from Γ to a point near k = (0.07, 0.29, 0). At their nearest, the two edges' k-points lie 0.13 Å⁻¹ apart. The least direct gap lies at a point near k = (0, 0.18, 0). Here k is in the reciprocal axes of the conventional cell."]}, "run_times": {"relaxation_and_ground_state": ["The learned potential PET-MAD, first guess at the structure, which DFT may not use (22 atoms): 10 s on 4 vCPUs (AMD EPYC).", "r²SCAN+rVV10 single point, 2 runs (22 atoms): 10 s (16 k-points, spin-polarised) and 13 s (72 k-points) on 16 vCPUs (AMD EPYC).", "r²SCAN+rVV10 relaxation (22 atoms, 16 k-points, 6 steps): 11 s on 16 vCPUs (AMD EPYC).", "r²SCAN+rVV10 single point with band energies, 3 runs (22 atoms, 16 k-points): from 8 s (bands at 15 k-points) to 24 s (bands at 61 k-points) on 16 vCPUs, summing to 42 s.", "Together these used 21 vCPU-minutes."]}}